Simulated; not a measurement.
{"formula": "SmGdV2O8", "space_group": "I-4m2", "property": "refractive index and optical absorption", "method": {"name": "r²SCAN by independent particles, moved to HSE06's gap, without excitons, local fields, phonons or spin–orbit coupling", "program": "our DFT code", "known_error": "We have no test on magnets or with 4f electrons held in the core, and in our tests on 54 other crystals with direct gaps over 1.2 eV, it missed the refractive index measured below the gap by 3% on average."}, "notes": ["In a magnet one shift for all transitions is crude, and those within an ion's own shell, which colour many such crystals, are missing. The 4f electrons of Sm are held in the core, so every transition from or to them is missing, and the real crystal can absorb light below these onsets. r²SCAN misplaces the f levels of Gd, so the transitions from or to them are unreliable.", "Spin–orbit coupling, which is left out, may lower the onsets.", "The onsets share the error of HSE06's gap. In our tests on 35 oxides of early transition metals to which it gave over 4 eV, HSE06's gap was always wider than the measured one, mostly an edge of absorption, by 1.0 eV on average.", "The remaining notes are on the crystal's structure and ground state.", "Sm is calculated as trivalent, with its 4f electrons held in the core, so their moment and levels are left out. Its PAW file is pslibrary's, regenerated with an added f projector that was set by agreement with VASP.", "Sm's empty 4f level may really lie below the conduction band, and narrow the gap.", "The gap in r²SCAN is usually too narrow, unless a real 4f level lies inside it.", "r²SCAN can choose the wrong magnetic order, or give one to a crystal that really has none."], "caution": "The crystal's structure or ground state is in some doubt; see the notes after the results.", "values": {"refractive_index_at_long_wavelengths": 2.03, "electronic_permittivity": 4.13, "refractive_index_at_589_nm": 2.08, "refractive_index_at_589_nm_by_polarisation": {"across c": 2.02, "along c": 2.2}, "birefringence_at_long_wavelengths": 0.163, "birefringence_at_589_nm": 0.177, "abbe_number": 28, "onset_of_direct_absorption_at_1_per_μm_eV": 4.8, "onset_above_band_gap_eV": 0.32, "onset_of_direct_absorption_at_10_per_μm_eV": 5.21, "direct_absorption_at_589_nm_per_μm": 0, "efficiency_of_an_ideal_solar_cell_0.5_μm_thick_by_direct_absorption_percent": 0.0}, "structure": {"cell": {"a": 7.243, "c": 6.354}, "sites": [["Sm", "2a", 0, 0, 0], ["Gd", "2c", 0, 0.5, 0.25], ["V", "2b", 0, 0, 0.5], ["V", "2d", 0, 0.5, 0.75], ["O", "8i", 0.1824, 0, 0.6706], ["O", "8i", 0.319, 0, 0.0779]], "relaxed_in": "r²SCAN", "starting_structure": "a guess, made by putting other elements into another crystal's structure, and relaxing or resizing it with learned potentials"}, "ground_state": {"method": "r²SCAN", "program": "our DFT code", "energy_above_hull_meV_per_atom": 0, "magnetic_order_without_the_4f_moments_of_Sm": "ferromagnetic", "kind_of_order_is_decided_in_this_method": false}, "notes_on_the_results": {"notes": ["Every transition is moved up by 1.15 eV, which makes the least direct gap 4.48 eV, as in HSE06. That is also its band gap.", "The transition across r²SCAN's least direct gap, at Γ, is forbidden or nearly so: its Kane energy 2|p|²/m is under 0.01 eV. The first transition at that point whose mean Kane energy is 1 eV or more lies 0.40 eV higher.", "Direct absorption that is under 1 per μm, but can still matter in a thick piece, begins at the least direct gap of 4.48 eV.", "Some polarisation reaches 1 per μm at 4.75 eV, and at 4.84 eV all of them do, a spread of 0.10 eV. By axis, it is first reached at 4.75 eV across c and 4.84 eV along c.", "Up to 11 eV, the mean ε₂, smoothed by 0.1 eV, has peaks of 6.0 at 5.6 eV, 4.0 at 6.3 eV, 6.2 at 7.9 eV and 4.8 at 10.2 eV.", "The remaining notes are on the crystal's structure and ground state.", "The magnetic order is undecided, since the lowest states are too close to rank with confidence."]}, "run_times": {"this_property": ["Our DFT code, HSE06 single point with band energies (12 atoms, 3×3×3 k-mesh, bands at 4 k-points, spin-polarised): 1.7 min on 16 vCPUs (Intel Xeon).", "Our DFT code, r²SCAN single point with independent-particle optics (12 atoms, 256 k-points, 119 bands, k·p interpolation between the k-points, spin-polarised): 5.7 min on 4 vCPUs (Intel Xeon).", "Our DFT code, r²SCAN single point with independent-particle optics (12 atoms, 256 k-points, 1 k-point for the optics, 47 empty bands, spin-polarised): 4.3 min on 4 vCPUs (Intel Xeon).", "Together these used 67 vCPU-minutes."]}}